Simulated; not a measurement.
{"formula": "Zr5ZnBi3", "space_group": "P6_3/mcm", "property": "plasma frequency and Fermi velocity", "method": {"name": "r²SCAN", "program": "The DFT code and BoltzTraP2 26.3.1", "known_error": "In our tests on 28 metals, its plasma frequencies missed the measured ones by 13% in the median and were mostly too high, most of all in the magnets Fe and FeSn, at 1.7 and 2.6 times the measured."}, "notes": ["BoltzTraP2 interpolated the bands from 5408 irreducible k-points. The sums over the Fermi surface are at 300 K, without spin–orbit coupling. The plasma frequency is Drude's, unscreened. All electrons are taken to have one mean free path λ, which isn't calculated. Correlations that make electrons heavier are left out."], "values": {"plasma_frequency_eV": 2.4, "rms_fermi_velocity_1e5_m_per_s": 3.34, "resistivity_times_mean_free_path_1e-16_ohm_m2": 30.5, "lowest_plasma_frequency_eV": 2.33, "highest_plasma_frequency_eV": 2.54, "resistivity_times_mean_free_path_along_best_axis_1e-16_ohm_m2": 28.9, "resistivity_times_mean_free_path_along_worst_axis_1e-16_ohm_m2": 31.3}, "structure": {"cell": {"a": 8.81, "c": 5.925}, "sites": [["Zr", "4d", "1/3", "2/3", 0], ["Zr", "6g", 0.2638, 0, 0.25], ["Zn", "2b", 0, 0, 0], ["Bi", "6g", 0.6142, 0, 0.25]], "relaxed_in": "r²SCAN", "starting_structure": "a guess, made by putting other elements into another crystal's structure, and relaxing or resizing it with learned potentials"}, "ground_state": {"method": "r²SCAN", "program": "dft", "energy_above_hull_meV_per_atom": 0, "magnetic_order": "none"}, "notes_on_the_results": {"notes": ["The plasma frequency is 2.33 eV in the ab plane and 2.54 along c, with a root mean square of 2.40. On their own k-mesh, these sums have 0.44 states per eV and atom at the Fermi level.", "The resistivity times λ is 31.3 × 10⁻¹⁶ Ω m² in the ab plane and 28.9 along c, with a harmonic mean of 30.5."]}, "run_times": {"this_property": ["r²SCAN single point with band energies, 18 runs (18 atoms, 175 k-points): from 11 s (bands at 30 k-points) to 1.7 min (bands at 1,082 k-points) on 16 vCPUs (AMD EPYC), summing to 18 min.", "BoltzTraP2, band interpolation and Boltzmann transport, 6 runs (18 atoms, 10 bands): from 2 s (30 irreducible k-points) to 44 s (2,093 irreducible k-points) on 4 vCPUs (Intel Xeon), summing to 65 s.", "BoltzTraP2, band interpolation and Boltzmann transport (18 atoms, 10 bands, 5,408 irreducible k-points): 3.3 min on 32 vCPUs (AMD EPYC).", "Together these used 6.6 vCPU-hours."]}}